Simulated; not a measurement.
{"material": "F-43m GaP(110) on Fd-3m Ge(110)", "family": "junctions of semiconductors and insulators", "design": {"substrate": "Ge", "film": "GaP", "fit": 1}, "method": "One abrupt interface between two stoichiometric slabs in vacuum, at 0 K, with the film strained to the substrate. Indices are on the axes of each space group's standard setting. Each crystal was relaxed beforehand in r²SCAN+rVV10 in VASP. The learned potential PET-MAD ranked its faces and endings, and with D3 chose the arrangement, and but for magnetic metals and some other magnets set the film's thinning and inner displacements and each slab's far face, which DFT holds as they are. r²SCAN+rVV10 in our DFT code (PAW, 480 eV, dipole correction) relaxed up to 6 Å on each side of the interface, and the same atoms of each slab alone, for up to three pairs of endings. The values are those of the pair with the highest work of separation less the cost of its two cuts, which is the potential's less what the bare slabs gain in DFT. Band edges are those of the unstrained bulk crystals in HSE06, plus any spin–orbit shift from r²SCAN in VASP, lined up by the atoms' potentials in each slab's middle, and followed to the interface along any field there.", "check_against_measurements": {"summary": "The valence offsets were compared with published measurements on 103 pairs, whatever face was measured, and the conduction offsets on 40, many of them derived from measured gaps. They were 0.91 and 0.93 eV off (root mean square). Half of the valence offsets were within 0.38 eV, but 19 missed by over 1 eV, and the worst by 3.9 eV. Sorted afterwards, those with a face that is said to be made neutral by a partly filled plane, or with a warning of a field, did no better than predicting no change, and those with a gap of over 6 eV were about 1.2 eV off. The work and the dipole are unchecked. About a fifth of the library was added after this comparison: most of its magnets, ordered alloys and semimetals, every crystal of over 24 atoms, and those with Pr, Nd or a noble gas.", "properties": {"valence offset": {"bar": "missed, with a mean error in a change of 0.92 eV, against a bar of 0.35 and 1.76 for predicting no change", "least_change_taken_as_resolved": "0.95 eV"}, "conduction offset": {"bar": "missed, with a mean error in a change of 0.70 eV, against a bar of 0.35 and 1.42 for predicting no change", "least_change_taken_as_resolved": "0.95 eV"}}}, "known_limit": "Our DFT code often warns that a k-mesh, which is shifted off Γ, lacks the crystal's symmetry. For 107 bulk crystals with that warning, the HSE06 gaps were within 0.1 eV of VASP's. Its effect on the slabs is untested.", "warnings": ["Nothing tests how far the two crystals would react in time, or whether this interface could be grown. Other faces, endings or oxygen contents can give very different values."], "substrate": {"formula": "Ge", "space_group": "Fd-3m", "lattice_lengths_A": [5.658, 5.658, 5.658], "face": "(110)", "cells_in_the_ending": 1, "outer_planes_before_relaxing": "Ge₂, Ge₂ at 2.0 Å", "hse06_gap_eV": 0.67, "r2scan_rvv10_gap_without_spin_orbit_coupling_eV": 0.44, "spin_orbit_coupling_included": true, "bare_ionisation_energy_eV": 4.73, "bare_electron_affinity_eV": 4.06}, "film": {"formula": "GaP", "space_group": "F-43m", "lattice_lengths_A": [5.434, 5.434, 5.434], "face": "(110)", "cells_in_the_ending": 1, "outer_planes_before_relaxing": "GaP, GaP at 1.9 Å", "on_the_relaxed_bare_face": "each element's outermost atom lies at a depth of 0.0 Å for P and 0.6 Å for Ga", "note": "The lattice lengths are the unstrained crystal's, and the bare levels the strained film's.", "hse06_gap_eV": 2.21, "r2scan_rvv10_gap_without_spin_orbit_coupling_eV": 1.79, "spin_orbit_coupling_included": true, "bare_ionisation_energy_eV": 5.85, "bare_electron_affinity_eV": 3.64}, "fit": "1 cell of GaP(110) on 1 of Ge(110), with [1-10] along [1-10], in 22.6 Å² and 44 atoms; the film is strained by +4.1% and +4.1% in the plane and −1.7% along its normal", "values": {"valence_offset_eV": -1.11, "conduction_offset_eV": 0.43, "work_of_separation_J_per_m2": 2.23, "shortest_distance_across_A": 2.37, "interface_dipole_eV": 0.01, "alignment": "straddling (type I), with the lower conduction edge in Ge and the higher valence edge in Ge"}, "standard_errors": {}, "definitions": {"valence_offset_eV": "The film's valence edge less the substrate's.", "conduction_offset_eV": "The film's conduction edge less the substrate's.", "work_of_separation_J_per_m2": "The energy to part the interface into two relaxed slabs, with the film still strained.", "shortest_distance_across_A": "The shortest distance between an atom of the substrate and one of the film.", "interface_dipole_eV": "How far joining raises the film's levels against the substrate's, from where a common vacuum level puts them."}, "search": ["the learned potential PET-MAD, with D3's dispersion, relaxed 32 placings, and has a work of separation of 2.27 J/m² for this one", "Ge ends, before relaxing and in one cell of its face, in Ge₂, Ge₂ at 2.0 Å", "GaP ends, before relaxing and in one cell of its face, in GaP, GaP at 1.9 Å", "the far face of Ge, away from the interface, is capped with hydrogen, which the count of atoms includes"], "other_endings": [], "bonding": "shortest distance across 2.37 Å (P–Ge, the film's atom first); contacts within 1.17 times their covalent radii and 0.7 Å of both atoms' shortest: P–Ge 4.4 per nm² at 2.37 Å, Ga–Ge 4.4 per nm² at 2.45 Å", "structure": {"cell_A": [[4.001, 0.0, 0.0], [0.0, 5.658, 0.0], [0.0, 0.0, 53.76]], "symbols": "Ge Ge Ge Ge Ge Ge Ge Ge Ge Ge Ge Ge Ge Ge Ge Ge Ge Ge Ge Ge Ge Ge H H Ga P Ga P Ga P Ga P Ga P Ga P Ga P Ga P Ga P Ga P", "substrate_atoms": 24, "positions_from_the_learned_potential_A": [[2.0, 4.23, 7.99], [0.0, 2.85, 7.99], [0.0, 1.42, 9.96], [2.0, 0.0, 9.96], [2.0, 4.25, 11.96], [0.0, 2.83, 11.96], [0.0, 1.41, 13.96], [2.0, 5.66, 13.96], [2.0, 4.24, 15.97], [0.0, 2.83, 15.97], [0.0, 1.41, 17.97], [2.0, 0.0, 17.97], [2.0, 4.24, 19.97], [0.0, 2.83, 19.97], [0.0, 1.41, 21.97], [2.0, 5.66, 21.97], [2.0, 4.24, 23.96], [4.0, 2.82, 23.98], [4.0, 1.41, 25.99], [2.0, 5.64, 25.97], [2.0, 4.32, 28.01], [4.0, 2.88, 27.97], [2.0, 5.14, 6.74], [0.01, 1.94, 6.75], [3.98, 3.45, 46.44], [1.98, 4.57, 47.02], [1.99, 0.24, 45.05], [3.99, 1.61, 44.99], [3.98, 3.08, 43.09], [1.98, 4.47, 43.11], [1.98, 0.24, 41.22], [3.98, 1.62, 41.22], [3.98, 3.07, 39.33], [1.98, 4.45, 39.33], [1.98, 0.24, 37.44], [3.98, 1.62, 37.44], [3.98, 3.07, 35.55], [1.98, 4.45, 35.55], [1.98, 0.24, 33.69], [3.98, 1.61, 33.66], [3.99, 3.08, 31.8], [1.99, 4.44, 31.81], [1.99, 0.2, 29.92], [3.99, 1.57, 29.93]], "relaxed_positions_A": [[2.0, 4.23, 7.99], [0.0, 2.85, 7.99], [0.0, 1.42, 9.96], [2.0, 0.0, 9.96], [2.0, 4.25, 11.96], [0.0, 2.83, 11.96], [0.0, 1.41, 13.96], [2.0, 5.66, 13.96], [2.0, 4.24, 15.97], [0.0, 2.83, 15.97], [0.0, 1.41, 17.97], [2.0, 0.0, 17.97], [2.0, 4.24, 19.97], [0.0, 2.83, 19.97], [0.0, 1.41, 21.97], [2.0, 5.66, 21.97], [2.0, 4.25, 23.96], [4.0, 2.83, 23.97], [4.0, 1.42, 25.98], [2.0, 5.65, 25.96], [1.99, 4.32, 28.0], [3.99, 2.89, 27.96], [2.0, 5.14, 6.74], [0.01, 1.94, 6.75], [3.99, 3.43, 46.47], [1.99, 4.55, 47.04], [2.0, 0.23, 45.07], [3.99, 1.59, 45.02], [3.99, 3.06, 43.11], [1.99, 4.45, 43.14], [1.99, 0.22, 41.24], [3.99, 1.6, 41.24], [3.99, 3.05, 39.36], [1.99, 4.43, 39.36], [1.99, 0.22, 37.47], [3.99, 1.6, 37.47], [3.99, 3.05, 35.58], [1.99, 4.43, 35.58], [1.99, 0.23, 33.7], [3.99, 1.61, 33.68], [3.99, 3.07, 31.8], [1.99, 4.44, 31.82], [1.99, 0.19, 29.91], [3.99, 1.57, 29.93]], "largest_force_eV_per_A": 0.018}, "run_times": ["structure search with the learned potential PET-MAD and D3 (44 atoms): 104 s on 16 vCPUs (AMD EPYC).", "r²SCAN+rVV10 potentials and edges of a bulk crystal in our DFT code, 2 runs (2 atoms): 3 s each on 16 vCPUs (AMD EPYC).", "HSE06 band edges of a bulk crystal in our DFT code, 2 runs (2 atoms): 4 to 8 s each on 16 vCPUs (AMD EPYC, Intel Xeon).", "r²SCAN+rVV10 relaxation of a slab in our DFT code, 3 runs (20 to 44 atoms): 17 to 255 s each on 16 vCPUs (AMD EPYC).", "r²SCAN+rVV10 single point of a slab in our DFT code, 3 runs (20 to 44 atoms): 8 to 70 s each on 16 vCPUs (AMD EPYC, Intel Xeon)."]}